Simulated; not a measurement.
{"formula": "Rb4BeO3", "space_group": "P-1", "property": "band gap", "method": {"name": "HSE06, without phonons or spin–orbit coupling, but for the values that name the coupling", "program": "dft", "known_error": "In our tests on 150 semiconductors to which it gave 1 to 4 eV, HSE06 missed the measured gap by 0.3 eV on average, and was up to about 1 eV too narrow in ionic ones."}, "structure": {"cell": {"a": 6.551, "b": 6.576, "c": 8.703, "alpha": 71.66, "beta": 78.11, "gamma": 66.19}, "sites": [["Rb", "2i", 0.1395, 0.2931, 0.1394], ["Rb", "2i", 0.2551, 0.9679, 0.605], ["Rb", "2i", 0.2767, 0.5556, 0.4032], ["Rb", "2i", 0.3027, 0.8029, 0.0029], ["Be", "2i", 0.3095, 0.3052, 0.7669], ["O", "2i", 0.0761, 0.2756, 0.7985], ["O", "2i", 0.328, 0.5217, 0.7971], ["O", "2i", 0.4742, 0.8789, 0.2987]], "relaxed_in": "r²SCAN", "starting_structure": "a guess, made by putting other elements into another crystal's structure, and relaxing or resizing it with learned potentials"}, "values": {"band_gap_eV": 3.14, "gap_type": "direct", "valence_top_at": "Γ", "conduction_bottom_at": "Γ", "least_direct_gap_eV": 3.14, "band_gap_with_spin_orbit_eV": 3.14}, "ground_state": {"method": "r²SCAN", "program": "dft", "energy_above_hull_meV_per_atom": 0, "band_gap_eV": 2.29, "magnetic_order": "none"}, "notes_on_the_results": {"notes": ["Spin–orbit coupling doesn't change the gap in r²SCAN on this structure, and so is taken not to change HSE06's."]}, "run_times": {"this_property": ["HSE06 single point (16 atoms, 32 k-points): 19 s on 16 vCPUs (AMD EPYC).", "r²SCAN+SOC single point with band energies (16 atoms, 32 k-points, with a search for the band edges over many further k-points): 19 s on 16 vCPUs (AMD EPYC).", "Together these used 10 vCPU-minutes.", "Of these, the runs added for a study of the band edges with spin–orbit coupling (methods run: r²SCAN+SOC) used 5.1 vCPU-minutes.", "A calculation may also rest on runs that weren't added for it."]}}